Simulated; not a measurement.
{"reaction": "Rh(MeCp)(chd) + AlCl3 → Rh(chd)Cl + Al(MeCp)Cl2", "what": "Exchange of ligands in the gas: MeCp on Rh changes places with Cl on the Al of AlCl3.", "abbreviations": {"MeCp": "methylcyclopentadienyl, C6H7", "chd": "1,3-cyclohexadiene, C6H8"}, "about": "One reaction of two uncharged molecules in the gas. The first is a precursor for atomic layer or chemical vapour deposition, a fragment of one or the product of its earlier exchanges, and the other a co-reactant, etchant, by-product or radical that it may meet. Such reactions run where doses overlap, and are only analogues of those on a surface. The reaction was listed by rule, so the same pair may react faster in another way, and its molecules may never have been made. Each is taken as a monomer, though some, such as BH3 and many of Al's, dimerise. Formulas show which atoms are joined, and no multiple bonds.", "method": {"program": "PySCF 2.15.1, in Gaussian basis sets with density fitting. Elements beyond Kr have scalar-relativistic core potentials, and lighter ones no relativity.", "search": "The learned potential OrbMol-v2 searched each molecule's shapes, conformers and spins. It sought the path from random guesses with the bonds half made, and by drawing the free molecules together, and followed each saddle down on both sides. Isomers of one complex are taken to interconvert freely.", "structures": "The lowest few forms of each molecule and the lowest path's saddles were relaxed in ωB97X-D3(BJ), in def2-TZVP with def2-SVP on C and H. So were that path's intermediates, and the reactants' complex and the deepest one where the potential binds them by over 34 kJ/mol, in one whole spin. That functional also gave the harmonic vibrations (by finite differences), the dipoles, the Mayer bond orders and the Hirshfeld charges, whose free atoms are spherical, spin-restricted Hartree–Fock ones.", "energies": "Single points on those structures in def2-TZVPD, with no counterpoise correction. ωB97M-V is the main method, and each molecule has the spin that is lowest in it. Open shells are unrestricted, and so is a singlet saddle, pair's complex or molecule with a partly filled d shell, where ωB97X-D3(BJ) finds that lower. Those states were tested for stability only in that functional, from which the others start. The d⁰ molecules of Cr, Ru and Os were tested too, unless a doubt says otherwise, but are taken as open shells only where all four functionals prefer that by 8 kJ/mol or more, since exact exchange favours it. Other singlet molecules are restricted and untested. r²SCAN has no exact exchange, and usually puts barriers too low. Spin–orbit coupling is left out, but for the levels of free O, OH and halogen atoms, which are from separate first-order PBE0 runs in our DFT code.", "thermal_terms": "Ideal gases at 1 bar, of rigid rotors with unscaled harmonic vibrations, each in one conformer. The entropy of modes under about 100 cm⁻¹ is damped by Grimme's formula. All the methods share these terms.", "rates": "Transition-state theory from the free reactants over each saddle, with Eckart's tunnelling. That is in series with their meeting, as hard spheres 5 Å across, and with the products' parting, by detailed balance with such a meeting (or for a single product, with its falling apart at kT/h). They're forward rates, in the limit of high pressure, with any complex in a steady state. An error of 10 kJ/mol changes one eightfold at 300 °C. The shared entropies' error can be tenfold too, and isn't in the spread."}, "known_errors": ["Against measurements on small molecules, ωB97M-V missed three of our five marks. Its reaction enthalpies are off by 7 kJ/mol on average (8%) in 27 cases with no transition metal, which passed, and by 20 (24%) in 14 with one, which missed. Its 16 rates of abstraction are off threefold on average, which passed. Its 12 other rates are off twentyfold, and their changes between like cases by 106%, which missed. The worst are its only two of transition metals: Ti(NMe2)4 with NH3 is ten million times too slow, for no known reason, and Fe(CO)4 with H2, which changes spin, 20,000 times too fast. Its 20 activation energies are off by 7 kJ/mol (42%), which missed. In that order CCSD(T), which lacks that Ti case, is off by 6%, 16%, elevenfold, eightfold and 21%. Four more cases have no calculated rate. Nearly all the rates are of silanes and germanes, and none is of Mo, W, Ru, Rh or Ir, nor of an exchange between centres, a silylation, an addition to an oxo or a transfer of O.", "In 47 random cases with a rate, most of them small, a separate search from other random starts gave one over ten times higher in 1 (2%), by 300,000 times, and over ten times lower in 2.", "DFT refines only the potential's lowest saddle for a stage, unless that fails. "], "molecules": {"Rh(MeCp)(chd)": {"spin": "singlet", "reacting_bonds": ["Rh–C 2.20 Å, order 0.40; summed over that group's 5 donor atoms, 1.85"], "charges_e": ["Rh +0.33"], "dipole_D": 0.48, "symmetry_number": 1}, "AlCl3": {"spin": "singlet", "reacting_bonds": ["Al–Cl 2.07 Å, order 1.27"], "charges_e": ["Al +0.54"], "dipole_D": 0.0, "symmetry_number": 6}, "Rh(chd)Cl": {"spin": "singlet", "reacting_bonds": ["Rh–Cl 2.25 Å, order 0.84"], "charges_e": ["Rh +0.31"], "dipole_D": 5.75, "symmetry_number": 1}, "Al(MeCp)Cl2": {"spin": "singlet", "reacting_bonds": ["Al–C 2.19 Å, order 0.48; summed over that group's 5 donor atoms, 2.15"], "charges_e": ["Al +0.46"], "dipole_D": 4.4, "symmetry_number": 1}}, "reaction_enthalpy_at_298_K_kJ_mol": {"ωB97M-V": 138.6, "PW6B95-D3(BJ)": 125.1, "PBE0-D3(BJ)": 128.2, "r²SCAN-D4": 131.0, "range": "13.5 kJ/mol, 10% of their mean size", "signs": "agree"}, "of_which_zero_point_kJ_mol": -0.4, "reaction_entropy_at_298_K_J_mol_K": 24.3, "ωB97M-V_reaction_free_energy_at_1_bar_kJ_mol": {"100 °C": 129.9, "200 °C": 128.0, "300 °C": 126.2, "400 °C": 124.5}, "paths": [{"whole_spin": "singlet", "tries": 88, "path": "The lowest found. A lower one may exist.", "stages": [{"saddle_between": "the reactants' complex and an intermediate with both the old and the new bonds, by descents in DFT", "imaginary_mode_cm-1": "69i", "enthalpy_over_the_free_reactants_at_298_K_kJ_mol": {"ωB97M-V": -18.8, "PW6B95-D3(BJ)": -22.6, "PBE0-D3(BJ)": -23.8, "r²SCAN-D4": -24.1, "range": "5.3 kJ/mol, 24% of their mean size", "signs": "agree"}, "of_which_zero_point_kJ_mol": 1.0, "entropy_at_298_K_J_mol_K": -188.5, "parting": ["Rh–C 2.18 Å, order 0.41; summed over that group's 5 donor atoms, 1.21", "Al–Cl 2.16 Å, order 0.91"], "forming": ["Rh–Cl 2.81 Å, order 0.23", "Al–C 2.04 Å, order 0.68; summed over that group's 5 donor atoms, 0.75"], "charge_on_the_first_reactants_atoms_e": 0.37, "structure_Å": "Rh 0.00 0.00 0.00; C 2.70 1.05 2.66; H 3.68 0.68 2.31; H 2.52 2.04 2.21; H 2.74 1.19 3.75; C 1.60 0.11 2.29; C 1.68 -0.95 1.38; H 2.59 -1.27 0.87; C 0.40 -1.66 1.36; H 0.21 -2.62 0.88; C -0.49 -0.92 2.12; H -1.53 -1.18 2.34; C 0.23 0.19 2.80; H 0.12 0.26 3.89; C 0.35 0.30 -2.05; H 1.15 0.94 -2.41; C -0.94 0.81 -1.72; H -1.15 1.88 -1.76; C -1.80 -0.11 -1.05; H -2.67 0.32 -0.55; C -1.95 -1.54 -1.54; H -2.70 -1.58 -2.35; H -2.35 -2.15 -0.71; C -0.59 -2.09 -2.01; H -0.36 -3.05 -1.52; H -0.58 -2.29 -3.09; C 0.51 -1.08 -1.69; H 1.53 -1.48 -1.71; Al -0.64 2.01 2.50; Cl -0.02 3.27 4.10; Cl 0.15 2.74 0.63; Cl -2.74 1.73 2.36"}, {"no_saddle_in_DFT": "On the potential the free products can fall together into an intermediate with both the old and the new bonds with no barrier. ωB97X-D3(BJ) single points at 20 places on that approach, from +6 to -209 kJ/mol over those molecules in their lowest spins, rise by 5 kJ/mol, so there may be a barrier of up to about that, but a search from their top found no saddle of this reaction."}], "lowest_complexes_found": [{"what": "the reactants' complex", "enthalpy_over_the_free_reactants_at_298_K_kJ_mol": {"ωB97M-V": -79.8, "PW6B95-D3(BJ)": -81.4, "PBE0-D3(BJ)": -83.3, "r²SCAN-D4": -80.5, "range": "3.5 kJ/mol, 4% of their mean size", "signs": "agree"}, "entropy_at_298_K_J_mol_K": -170.4, "parting": ["Rh–C 2.23 Å, order 0.35; summed over that group's 5 donor atoms, 1.58", "Al–Cl 2.11 Å, order 1.15"], "forming": ["Rh–Cl 5.14 Å, order 0.00", "Al–C 2.17 Å, order 0.46; summed over that group's 5 donor atoms, 0.58"], "charge_on_the_first_reactants_atoms_e": 0.36}, {"what": "an intermediate with both the old and the new bonds", "enthalpy_over_the_free_reactants_at_298_K_kJ_mol": {"ωB97M-V": -43.6, "PW6B95-D3(BJ)": -44.6, "PBE0-D3(BJ)": -45.4, "r²SCAN-D4": -43.8, "range": "1.8 kJ/mol, 4% of their mean size", "signs": "agree"}, "entropy_at_298_K_J_mol_K": -181.9, "parting": ["Rh–C 2.38 Å, order 0.36; summed over that group's 5 donor atoms, 0.67", "Al–Cl 2.18 Å, order 0.82"], "forming": ["Rh–Cl 2.52 Å, order 0.40", "Al–C 2.00 Å, order 0.80; summed over that group's 5 donor atoms, 0.98"], "other_bonds_between_the_two": ["Rh–Cl 2.58 Å, order 0.37"], "charge_on_the_first_reactants_atoms_e": 0.22}]}], "rates": {"°C": [100, 200, 300, 400], "log10_rate_constant_cm3_per_molecule_and_s": {"ωB97M-V": [-27.8, -23.7, -21.1, -19.2], "PW6B95-D3(BJ)": [-25.9, -22.2, -19.8, -18.1], "PBE0-D3(BJ)": [-26.4, -22.6, -20.1, -18.4], "r²SCAN-D4": [-26.8, -22.9, -20.4, -18.6], "range": [1.9, 1.5, 1.3, 1.1]}, "ωB97M-V_log10_chance_per_collision": [-18.2, -14.2, -11.5, -9.7], "ωB97M-V_limited_at_300_°C_by": "the products' parting, so this is only a ceiling, and the need to line up can make the real rate far lower", "ωB97M-V_tunnelling_factor_at_the_highest_saddle": [1.0, 1.0, 1.0, 1.0]}, "doubts": ["Some of these results are doubtful; see the notes after them."], "notes_on_the_results": {"doubts": ["A stage of the singlet path has no saddle in DFT, and its rate takes that stage to be no bottleneck.", "Its highest saddle lies below the free reactants in electronic energy, where transition-state theory overstates the rate. No barrier was sought on the way into the complex before it."]}, "run_times": ["search over shapes, conformers and spins, with the learned potential OrbMol-v2 (28 atoms): 198 s on 16 vCPUs (AMD EPYC).", "ωB97X-D3(BJ) relaxations and vibrations, and single points in four functionals, in PySCF, 3 runs (16 to 28 atoms): 647 to 5,480 s each on 8 vCPUs (AMD EPYC).", "search over shapes, conformers and spins, with the learned potential OrbMol-v2, 3 runs (4 to 16 atoms): 13 to 61 s each on 4 vCPUs (AMD EPYC).", "ωB97X-D3(BJ) relaxations and vibrations, and single points in four functionals, in PySCF (4 atoms): 68 s on 4 vCPUs (AMD EPYC).", "search for a reaction's path, with the learned potential OrbMol-v2 (32 atoms): 2,302 s on 16 vCPUs (AMD EPYC).", "ωB97X-D3(BJ) saddle search and vibrations, and single points in four functionals, in PySCF (32 atoms): 12,824 s on 32 vCPUs (AMD EPYC).", "ωB97X-D3(BJ) single points along a path, and a saddle search from its top, in PySCF (32 atoms): 16,782 s on 32 vCPUs (AMD EPYC).", "ωB97X-D3(BJ) relaxation of a complex, its vibrations, and single points in four functionals, in PySCF, 2 runs (32 atoms): 4,713 to 5,512 s each on 32 vCPUs (AMD EPYC)."]}